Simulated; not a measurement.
{"title": "Ordered monolayers of R–Si(OH)₃ (R = 11-aminoundecyl) on α-cristobalite SiO₂(101) with 4.9 single silanols per nm²", "method": "Plane-wave PAW DFT in VASP 6.6.1, at 0 K with no vibrations. rev-vdW-DF2 relaxed the structures, and r²SCAN+rVV10, optB88-vdW and BEEF-vdW are single points on those. The three vdW-DFs use VASP's recommended PAW datasets at 500 eV, and r²SCAN+rVV10 harder ones at 600 eV. The single points have real-space projectors, a dipole correction and on a metal a finer mesh of k-points than the relaxations. Smearing is Gaussian, of 0.15 eV on a metal and otherwise 0.03, and energies are extrapolated to none. At each density, rigid molecules with extended chains were packed from random starts, the learned potential PET-MAD-S with D3 relaxed and varied the best of those, and DFT relaxed the lowest few. The free molecule is the lowest of up to four conformers, with its chain extended.", "known_errors": "This kind of calculation missed our marks against measured monolayers, each of which was compared at its measured density, or else at the one with the lowest energy per molecule. For 33 layers the change of work function was off by 0.5 to 0.6 eV (69 to 87%, by the functional), mostly too negative, which is about as poor as guessing one value. Only 8 of those were measured from a clean face, and there rev-vdW-DF2 was off by 0.4 eV (56%). The tilts of 22 were off by 23° (109%), mostly too large. The thicknesses of 13 were off by 18%, and the densities of 18 by 19%, both mostly too small. The energies are unchecked. A second, harder search of 55 random layers found a packing over 0.1 eV lower for 3 of them, by up to 0.3 eV (16%). It moved their changes of work function, which depend strongly on the packing, by about 0.14 eV (12%) on average, and by up to 1.6 eV. Finer k-points moved 16 layers' energies by at most 0.02 eV (0.3% on average). The layer is a perfect crystal with at most three molecules in its cell, on a flat face. So small a cell can space the heads unevenly, which overstates a layer's crowding. A real layer has disordered chains, domains and pinholes, and may rebuild the face, as thiolates do on Cu, Ag and Au by binding adatoms. The search started from the stated form of the head, with acidic protons free to move, so another form may be lower. No barrier to forming the layer, or to its falling apart, was calculated. The energies leave out the entropy that a gas loses on binding, and any solvent, so they don't by themselves say which density forms. Its silanols aren't condensed with each other, as a real silane layer's partly are.", "face": {"name": "α-cristobalite SiO₂(101) with 4.9 single silanols per nm²", "made": "The slab was cut from the bulk crystal, with two sheets of tetrahedra. Its lowest layers are held at the bulk's places, and their cut bonds are capped with H. Its top was annealed with the learned potential PET-MAD-S 1.6, and r²SCAN+rVV10 then chose among several forms. It keeps the lattice constants of r²SCAN+rVV10, and was relaxed again in each layer's own cell."}, "molecule": {"formula": "C₁₁H₂₇NO₃Si", "smiles": "O[Si](O)(O)CCCCCCCCCCCN", "R": "11-aminoundecyl"}, "equation": "O–H* + R–Si(OH)₃ → O–Si(OH)₂R* + H₂O", "notation": "* marks what is on the face, and a negative energy is downhill from the clean face and the gas. A tilt is from the face's normal, and the thickness runs from the clean face's highest atom to each molecule's highest, both other than H, and is averaged over the cell's molecules. The change of work function is that of the vacuum level over the face, against that under the slab. It leaves out band bending.", "layers": [{"molecules_per_nm²": 4.9, "area_per_molecule_Å²": 20.4, "molecules_in_the_cell": 2, "k_points": "4×2", "energy_of_the_equation_per_molecule_eV": {"rev-vdW-DF2": -1.56, "r²SCAN+rVV10": -1.62, "optB88-vdW": -2.09, "BEEF-vdW": -1.14}, "energy_per_area_in_rev-vdW-DF2_eV_per_nm²": -7.7, "change_of_work_function_eV": {"rev-vdW-DF2": -0.54, "r²SCAN+rVV10": -0.52, "optB88-vdW": -0.54, "BEEF-vdW": -0.53}, "tilt_of_each_tail_degrees": [30, 30], "thickness_Å": 14.9, "gauche_bonds_within_the_cell's_tails": 0, "each_molecule's_bonds_to_the_face_Å": ["Si–O 1.67", "Si–O 1.68"], "packings_relaxed_with_the_potential": 80, "DFT's_other_packings_above_it_eV_per_molecule": [0.02, 0.05]}, {"molecules_per_nm²": 2.45, "area_per_molecule_Å²": 40.8, "molecules_in_the_cell": 1, "k_points": "4×2", "energy_of_the_equation_per_molecule_eV": {"rev-vdW-DF2": -1.66, "r²SCAN+rVV10": -1.65, "optB88-vdW": -2.13, "BEEF-vdW": -1.47}, "energy_per_area_in_rev-vdW-DF2_eV_per_nm²": -4.1, "change_of_work_function_eV": {"rev-vdW-DF2": 0.61, "r²SCAN+rVV10": 0.63, "optB88-vdW": 0.61, "BEEF-vdW": 0.6}, "tilt_of_each_tail_degrees": [62], "thickness_Å": 8.4, "gauche_bonds_within_the_cell's_tails": 0, "each_molecule's_bonds_to_the_face_Å": ["Si–O 1.66"], "packings_relaxed_with_the_potential": 80, "DFT's_other_packings_above_it_eV_per_molecule": [0.16, 0.2]}], "between_the_densities": {"molecules_per_nm²_with_the_lowest_energy_per_molecule": {"rev-vdW-DF2": 2.45, "r²SCAN+rVV10": 2.45, "optB88-vdW": 2.45, "BEEF-vdW": 2.45}, "one_density_is_within_0.05_eV_of_the_lowest_in_every_method": true, "energy_of_each_added_molecule_eV": {"from 2.45 to 4.90 per nm²": {"rev-vdW-DF2": -1.5, "r²SCAN+rVV10": -1.6, "optB88-vdW": -2.0, "BEEF-vdW": -0.8}}, "note": "An added molecule's energy is a small difference between two layers, which magnifies their errors several times."}, "structure_of_one_layer": {"molecules_per_nm²": 4.9, "cell_Å": [[3.727, -3.173, 0.0], [5.402, 6.346, 0.0], [0.0, 0.0, 48.0]], "atoms_Å": ["O 5.86 1.10 2.33 held", "Si 6.59 2.54 2.35 held", "H 7.08 2.81 1.00 held", "O 5.54 3.69 2.77 held", "Si 2.25 0.29 2.84 held", "H 1.73 0.18 1.47 held", "O 3.73 -0.36 2.90 held", "O 2.38 1.84 3.29 held", "Si 5.23 0.02 3.35 held", "O 7.81 2.58 3.41 held", "Si 5.38 4.89 3.87", "O 1.29 -0.49 3.89", "O 5.23 0.63 4.85", "O 5.20 4.30 5.37", "O 4.03 -0.83 6.75", "Si 4.76 0.57 6.40", "O 3.74 1.80 6.69", "Si 5.90 4.55 6.83", "O 7.38 3.89 6.88", "O 0.67 -0.22 7.19", "Si 3.43 -2.11 7.53", "O 6.06 0.75 7.37", "Si 3.56 2.96 7.82", "O 4.92 3.85 7.94", "O 3.38 -1.86 9.15", "O 3.18 2.32 9.26", "Si 3.69 1.62 10.69", "O 5.18 0.93 10.43", "O 2.59 0.54 11.16", "C 3.96 2.91 11.99", "C 4.58 2.45 13.32", "C 4.80 3.64 14.26", "C 5.42 3.29 15.61", "C 5.64 4.53 16.48", "C 6.29 4.23 17.83", "C 6.50 5.48 18.68", "C 7.17 5.20 20.02", "C 7.39 6.44 20.87", "C 8.03 6.13 22.22", "C 8.33 7.38 23.05", "N 8.99 7.01 24.32", "H 5.30 0.13 9.88", "H 2.02 -0.04 10.60", "H 2.99 3.39 12.18", "H 4.61 3.69 11.55", "H 5.55 1.94 13.15", "H 3.92 1.70 13.81", "H 5.43 4.38 13.74", "H 3.82 4.14 14.43", "H 4.79 2.56 16.14", "H 6.40 2.79 15.44", "H 4.66 5.03 16.65", "H 6.26 5.26 15.93", "H 7.27 3.74 17.66", "H 5.67 3.51 18.39", "H 5.53 5.98 18.85", "H 7.12 6.21 18.11", "H 8.14 4.69 19.85", "H 6.55 4.47 20.59", "H 8.03 7.16 20.31", "H 6.43 6.96 21.03", "H 7.36 5.47 22.80", "H 8.98 5.58 22.07", "H 7.40 7.97 23.19", "H 9.03 8.03 22.49", "H 9.25 7.85 24.84", "H 8.32 6.50 24.91", "Si 2.98 -3.00 10.32", "O 4.21 -4.12 10.32", "O 1.58 -3.59 9.72", "C 2.77 -2.43 12.08", "C 3.95 -1.95 12.92", "C 3.56 -1.52 14.33", "C 4.77 -1.11 15.17", "C 4.42 -0.61 16.58", "C 5.66 -0.22 17.39", "C 5.32 0.32 18.78", "C 6.56 0.73 19.59", "C 6.23 1.28 20.98", "C 7.46 1.70 21.77", "C 7.12 2.21 23.17", "N 8.35 2.61 23.89", "H 4.17 -4.92 9.74", "H 1.02 -4.32 10.10", "H 2.33 -3.34 12.56", "H 1.96 -1.68 12.09", "H 4.45 -1.10 12.42", "H 4.71 -2.75 12.99", "H 2.84 -0.67 14.27", "H 3.02 -2.34 14.84", "H 5.46 -1.97 15.25", "H 5.33 -0.31 14.63", "H 3.86 -1.40 17.12", "H 3.74 0.26 16.50", "H 6.23 0.55 16.83", "H 6.33 -1.10 17.49", "H 4.76 -0.45 19.35", "H 4.65 1.19 18.69", "H 7.13 1.48 19.02", "H 7.23 -0.15 19.69", "H 5.54 2.14 20.87", "H 5.66 0.51 21.55", "H 8.16 0.85 21.87", "H 8.01 2.49 21.22", "H 6.63 1.41 23.74", "H 6.39 3.04 23.09", "H 8.74 3.45 23.46", "H 8.12 2.86 24.85"]}, "run_times": ["rev-vdW-DF2 relaxation of a molecule in VASP, with the learned potential PET-MAD-S choosing the steps, 4 runs (43 atoms): 396 to 907 s each on 32 vCPUs (AMD EPYC).", "single points of a molecule in VASP, in rev-vdW-DF2, optB88-vdW, BEEF-vdW (43 atoms): 570 s on 32 vCPUs (AMD EPYC).", "single points of a molecule in VASP, in r²SCAN+rVV10 (43 atoms): 577 s on 32 vCPUs (AMD EPYC).", "rev-vdW-DF2 relaxation of a molecule in VASP, with the learned potential PET-MAD-S choosing the steps (3 atoms): 206 s on 8 vCPUs (AMD EPYC).", "single points of a molecule in VASP, in rev-vdW-DF2, optB88-vdW, BEEF-vdW (3 atoms): 410 s on 8 vCPUs (AMD EPYC).", "single points of a molecule in VASP, in r²SCAN+rVV10 (3 atoms): 295 s on 8 vCPUs (AMD EPYC).", "search over packings with the learned potential PET-MAD-S and D3 (108 atoms): 813 s on 32 vCPUs (AMD EPYC).", "rev-vdW-DF2 relaxation in VASP, with the learned potential PET-MAD-S choosing the steps, 6 runs (68 to 108 atoms): 545 to 1,067 s each on 32 vCPUs (AMD EPYC, Intel Xeon).", "rev-vdW-DF2 relaxation in VASP, with the learned potential PET-MAD-S choosing the steps, 3 runs (28 atoms): 577 to 700 s each on 16 vCPUs (AMD EPYC).", "single points in VASP, in rev-vdW-DF2, optB88-vdW, BEEF-vdW, 2 runs (68 to 108 atoms): 745 to 855 s each on 32 vCPUs (AMD EPYC).", "single points in VASP, in r²SCAN+rVV10, 3 runs (28 to 108 atoms): 439 to 882 s each on 32 vCPUs (AMD EPYC).", "single points in VASP, in rev-vdW-DF2, with spin, 2 runs (68 to 108 atoms): 500 to 641 s each on 32 vCPUs (AMD EPYC, Intel Xeon).", "single points in VASP, in rev-vdW-DF2, optB88-vdW, BEEF-vdW (28 atoms): 618 s on 16 vCPUs (AMD EPYC).", "search over packings with the learned potential PET-MAD-S and D3 (68 atoms): 395 s on 16 vCPUs (AMD EPYC)."]}